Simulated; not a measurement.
{"material": "Fdd2 Au₂O₃(010) on Cmcm Ta₃N₅(001)", "family": "junctions of semiconductors and insulators", "design": {"substrate": "Ta3N5", "film": "Au2O3", "fit": 1}, "method": "One abrupt interface between two stoichiometric slabs in vacuum, at 0 K, with the film strained to the substrate. Indices are on the axes of each space group's standard setting. Each crystal was relaxed beforehand in r²SCAN+rVV10 in VASP. The learned potential PET-MAD ranked its faces and endings, and with D3 chose the arrangement, and but for magnetic metals and some other magnets set the film's thinning and inner displacements and each slab's far face, which DFT holds as they are. r²SCAN+rVV10 in our DFT code (PAW, 480 eV, dipole correction) relaxed up to 6 Å on each side of the interface, and the same atoms of each slab alone, for up to three pairs of endings. The values are those of the pair with the highest work of separation less the cost of its two cuts, which is the potential's less what the bare slabs gain in DFT. Band edges are those of the unstrained bulk crystals in HSE06, plus any spin–orbit shift from r²SCAN in VASP, lined up by the atoms' potentials in each slab's middle, and followed to the interface along any field there.", "check_against_measurements": {"summary": "The valence offsets were compared with published measurements on 103 pairs, whatever face was measured, and the conduction offsets on 40, many of them derived from measured gaps. They were 0.91 and 0.93 eV off (root mean square). Half of the valence offsets were within 0.38 eV, but 19 missed by over 1 eV, and the worst by 3.9 eV. Sorted afterwards, those with a face that is said to be made neutral by a partly filled plane, or with a warning of a field, did no better than predicting no change, and those with a gap of over 6 eV were about 1.2 eV off. The work and the dipole are unchecked. About a fifth of the library was added after this comparison: most of its magnets, ordered alloys and semimetals, every crystal of over 24 atoms, and those with Pr, Nd or a noble gas.", "properties": {"valence offset": {"bar": "missed, with a mean error in a change of 0.92 eV, against a bar of 0.35 and 1.76 for predicting no change", "least_change_taken_as_resolved": "0.95 eV"}, "conduction offset": {"bar": "missed, with a mean error in a change of 0.70 eV, against a bar of 0.35 and 1.42 for predicting no change", "least_change_taken_as_resolved": "0.95 eV"}}}, "known_limit": "Our DFT code often warns that a k-mesh, which is shifted off Γ, lacks the crystal's symmetry. For 107 bulk crystals with that warning, the HSE06 gaps were within 0.1 eV of VASP's. Its effect on the slabs is untested.", "warnings": ["Nothing tests how far the two crystals would react in time, or whether this interface could be grown. Other faces, endings or oxygen contents can give very different values."], "caution": "Some of these results are doubtful; see the notes after them.", "substrate": {"formula": "Ta3N5", "space_group": "Cmcm", "lattice_lengths_A": [3.874, 10.24, 10.272], "face": "(001)", "cells_in_the_ending": 1, "outer_planes_before_relaxing": "TaN, N at 0.6 Å, TaN at 2.0 Å", "on_the_relaxed_bare_face": "each element's outermost atom lies at a depth of 0.0 Å for N and 0.2 Å for Ta", "hse06_gap_eV": 2.24, "r2scan_rvv10_gap_without_spin_orbit_coupling_eV": 1.58, "spin_orbit_coupling_included": true, "bare_ionisation_energy_eV": 5.39, "bare_electron_affinity_eV": 3.16}, "film": {"formula": "Au2O3", "space_group": "Fdd2", "lattice_lengths_A": [10.542, 12.862, 3.847], "face": "(010)", "cells_in_the_ending": 1, "outer_planes_before_relaxing": "O, Au at 0.5 Å, O at 1.1 Å, Au at 1.6 Å", "on_the_relaxed_bare_face": "each element's outermost atom lies at a depth of 0.0 Å for O and 0.5 Å for Au", "note": "The lattice lengths are the unstrained crystal's, and the bare levels the strained film's.", "hse06_gap_eV": 2.5, "r2scan_rvv10_gap_without_spin_orbit_coupling_eV": 1.28, "spin_orbit_coupling_included": true, "bare_ionisation_energy_eV": 7.54, "bare_electron_affinity_eV": 5.04}, "fit": "1 cell of Au₂O₃(010) on 1 of Ta₃N₅(001), with [001] along [100], in 19.8 Å² and 75 atoms; the film is strained by +0.7% and −2.9% in the plane and +1.2% along its normal", "values": {"valence_offset_eV": -1.02, "conduction_offset_eV": -0.75, "work_of_separation_J_per_m2": 3.29, "shortest_distance_across_A": 2.06, "interface_dipole_eV": 1.13, "alignment": "staggered (type II), with the lower conduction edge in Au₂O₃ and the higher valence edge in Ta₃N₅"}, "standard_errors": {}, "definitions": {"valence_offset_eV": "The film's valence edge less the substrate's.", "conduction_offset_eV": "The film's conduction edge less the substrate's.", "work_of_separation_J_per_m2": "The energy to part the interface into two relaxed slabs, with the film still strained.", "shortest_distance_across_A": "The shortest distance between an atom of the substrate and one of the film.", "interface_dipole_eV": "How far joining raises the film's levels against the substrate's, from where a common vacuum level puts them."}, "search": ["the learned potential PET-MAD, with D3's dispersion, relaxed 32 placings, and has a work of separation of 3.54 J/m² for this one", "Ta₃N₅ ends, before relaxing and in one cell of its face, in TaN, N at 0.6 Å, TaN at 2.0 Å", "Au₂O₃ ends, before relaxing and in one cell of its face, in O, Au at 0.5 Å, O at 1.1 Å, Au at 1.6 Å"], "other_endings": [], "bonding": "shortest distance across 2.06 Å (Au–N, the film's atom first); contacts within 1.17 times their covalent radii and 0.7 Å of both atoms' shortest: Au–N 5.0 per nm² at 2.06 Å, O–Ta 10.1 per nm² at 2.24–2.25 Å", "structure": {"cell_A": [[3.874, 0.0, 0.0], [1.937, 5.12, 0.0], [0.0, 0.0, 60.48]], "symbols": "Ta N N Ta N N N Ta Ta N N Ta N N N Ta Ta N N Ta N N N Ta Ta N N Ta N N N Ta Ta N N Ta N N N Ta O Au O Au O O Au O Au O O Au O Au O O Au O Au O O Au O Au O O Au O Au O O Au O Au O", "substrate_atoms": 40, "positions_from_the_learned_potential_A": [[3.87, 1.46, 6.88], [1.93, 2.02, 6.62], [1.94, 4.82, 7.34], [1.94, 3.24, 8.44], [3.87, 2.51, 8.55], [1.94, 4.66, 9.95], [1.94, 1.99, 10.35], [3.88, 1.38, 10.55], [1.94, 3.75, 11.76], [3.87, 3.16, 11.9], [3.87, 0.48, 12.37], [3.87, 2.02, 13.71], [1.94, 2.69, 13.71], [3.87, 0.48, 15.06], [3.87, 3.16, 15.53], [1.94, 3.75, 15.67], [3.87, 1.37, 16.9], [1.94, 1.96, 17.04], [1.94, 4.64, 17.51], [1.94, 3.1, 18.85], [3.87, 2.43, 18.85], [1.94, 4.64, 20.19], [1.94, 1.96, 20.66], [3.87, 1.37, 20.8], [1.94, 3.75, 22.04], [3.87, 3.16, 22.18], [3.87, 0.48, 22.64], [3.87, 2.02, 23.99], [1.94, 2.69, 23.99], [3.87, 0.48, 25.33], [3.87, 3.16, 25.8], [1.94, 3.75, 25.94], [3.87, 1.37, 27.19], [1.95, 1.99, 27.33], [1.81, 4.64, 27.74], [2.03, 3.17, 29.19], [3.91, 2.38, 29.2], [2.43, 4.79, 30.18], [1.95, 2.11, 31.09], [3.95, 1.27, 31.0], [4.53, 4.52, 53.86], [4.03, 0.62, 53.36], [1.54, 1.97, 53.05], [4.23, 3.36, 52.32], [2.86, 4.71, 51.68], [3.91, 2.15, 50.67], [1.48, 0.78, 50.18], [4.71, 4.55, 49.59], [3.44, 3.18, 49.01], [2.0, 1.81, 48.53], [2.97, 4.37, 47.41], [2.47, 0.64, 46.94], [3.75, 2.0, 46.34], [2.47, 3.36, 45.75], [4.9, 4.75, 45.27], [2.0, 2.19, 44.16], [3.44, 0.79, 43.68], [2.78, 4.55, 43.09], [1.5, 3.2, 42.5], [3.94, 1.81, 42.02], [4.91, 4.37, 40.91], [0.53, 0.64, 40.43], [1.81, 2.0, 39.83], [4.41, 3.36, 39.24], [2.97, 4.75, 38.77], [3.94, 2.19, 37.65], [1.51, 0.81, 37.18], [4.73, 4.57, 36.58], [3.45, 3.2, 35.99], [2.01, 1.82, 35.51], [3.02, 4.37, 34.39], [2.52, 0.61, 33.95], [3.8, 1.93, 33.09], [2.45, 3.35, 32.69], [4.99, 4.8, 32.27]], "relaxed_positions_A": [[3.87, 1.46, 6.88], [1.93, 2.02, 6.62], [1.94, 4.82, 7.34], [1.94, 3.24, 8.44], [3.87, 2.51, 8.55], [1.94, 4.66, 9.95], [1.94, 1.99, 10.35], [3.88, 1.38, 10.55], [1.94, 3.75, 11.76], [3.87, 3.16, 11.9], [3.87, 0.48, 12.37], [3.87, 2.02, 13.71], [1.94, 2.69, 13.71], [3.87, 0.48, 15.06], [3.87, 3.16, 15.53], [1.94, 3.75, 15.67], [3.87, 1.37, 16.9], [1.94, 1.96, 17.04], [1.94, 4.64, 17.51], [1.94, 3.1, 18.85], [3.87, 2.43, 18.85], [1.94, 4.64, 20.19], [1.94, 1.96, 20.66], [3.87, 1.37, 20.8], [1.94, 3.75, 22.04], [3.87, 3.16, 22.18], [3.87, 0.48, 22.64], [3.87, 2.02, 23.99], [1.94, 2.69, 23.99], [3.87, 0.48, 25.33], [3.87, 3.16, 25.8], [1.94, 3.75, 25.94], [3.87, 1.38, 27.16], [1.95, 1.98, 27.36], [1.83, 4.64, 27.74], [2.02, 3.2, 29.18], [3.9, 2.4, 29.22], [2.46, 4.81, 30.19], [1.96, 2.13, 31.14], [3.97, 1.28, 31.0], [4.54, 4.53, 53.86], [4.05, 0.63, 53.35], [1.55, 1.99, 53.04], [4.24, 3.38, 52.31], [2.87, 4.73, 51.68], [3.93, 2.17, 50.66], [1.5, 0.8, 50.17], [4.72, 4.56, 49.58], [3.45, 3.2, 49.0], [2.02, 1.82, 48.52], [2.98, 4.38, 47.41], [2.49, 0.66, 46.93], [3.76, 2.02, 46.33], [2.49, 3.38, 45.74], [4.92, 4.76, 45.27], [2.01, 2.2, 44.15], [3.45, 0.81, 43.68], [2.79, 4.57, 43.09], [1.51, 3.21, 42.49], [3.95, 1.82, 42.01], [4.92, 4.38, 40.9], [0.55, 0.66, 40.42], [1.82, 2.02, 39.83], [4.42, 3.38, 39.23], [2.98, 4.76, 38.76], [3.95, 2.2, 37.65], [1.52, 0.83, 37.18], [4.73, 4.58, 36.58], [3.46, 3.22, 35.99], [2.02, 1.85, 35.52], [3.01, 4.39, 34.41], [2.5, 0.63, 33.95], [3.77, 1.95, 33.13], [2.43, 3.37, 32.72], [4.97, 4.83, 32.29]], "largest_force_eV_per_A": 0.036}, "notes_on_the_results": {"warnings": ["The slab of Au₂O₃ carries a field, by which its levels are put 0.14 eV lower at the interface than in its middle. The values are less sure for that.", "Alone, the slab of Au₂O₃ has states deep in its gap, as a face that isn't fully reconstructed does. Its bare levels, the dipole and the work may therefore be far from a real surface's, and so may the line-up where the crystals hardly bond."]}, "run_times": ["structure search with the learned potential PET-MAD and D3 (75 atoms): 122 s on 16 vCPUs (AMD EPYC).", "r²SCAN+rVV10 potentials and edges of a bulk crystal in our DFT code, 2 runs (10 to 16 atoms): 6 to 10 s each on 16 vCPUs (AMD EPYC).", "HSE06 band edges of a bulk crystal in our DFT code, 2 runs (10 to 16 atoms): 13 s each on 16 vCPUs (AMD EPYC).", "r²SCAN+rVV10 relaxation of a slab in our DFT code, 3 runs (35 to 75 atoms): 48 to 238 s each on 16 vCPUs (AMD EPYC).", "r²SCAN+rVV10 single point of a slab in our DFT code, 3 runs (35 to 75 atoms): 13 to 80 s each on 16 vCPUs (AMD EPYC)."]}